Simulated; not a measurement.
{"series": "Ordered monolayers: R–PO(OH)₂ → RPO₃* + H₂; bare W(110); 3.54 molecules per nm²", "what_changes": "the tail", "about": "These values are gathered from the members' own records, and the series may have further members that aren't given here. A pair of members is compared in the methods that have both. The methods disagree on it if two put it in opposite orders, each by more than any stated margin, and it's otherwise too close to tell if one is within that margin. Signs are counted likewise. A percentage is null where the mean size is within the margin. Agreement between methods doesn't show that they're right.", "quantities": [{"quantity": "the energy of the equation, per molecule, in eV", "methods_and_checks": ["Plane-wave PAW DFT in VASP 6.6.1, at 0 K with no vibrations. rev-vdW-DF2 relaxed the structures, and r²SCAN+rVV10, optB88-vdW and BEEF-vdW are single points on those. These calculations missed our marks against measured monolayers, as their changes of work function are off by 69 to 87%, mostly too negative, and their energies are unchecked. A second, harder search of 55 random layers found a packing over 0.1 eV lower for 3 of them, by up to 0.3 eV (16%). It moved their changes of work function, which depend strongly on the packing, by about 0.14 eV (12%) on average, and by up to 1.6 eV."], "members": [{"member": "R = butyl", "rev-vdW-DF2": -3.6, "r²SCAN+rVV10": -3.79, "optB88-vdW": -3.85, "BEEF-vdW": -3.17}, {"member": "R = phenyl", "rev-vdW-DF2": -3.62, "r²SCAN+rVV10": -3.82, "optB88-vdW": -3.85, "BEEF-vdW": -3.24}, {"member": "R = octyl", "rev-vdW-DF2": -3.89, "r²SCAN+rVV10": -4.08, "optB88-vdW": -4.27, "BEEF-vdW": -3.51}, {"member": "R = 1H,1H,2H,2H-perfluorodecyl", "rev-vdW-DF2": -3.94, "r²SCAN+rVV10": -4.32, "optB88-vdW": -4.57, "BEEF-vdW": -3.76}, {"member": "R = dodecyl", "rev-vdW-DF2": -4.25, "r²SCAN+rVV10": -4.43, "optB88-vdW": -4.76, "BEEF-vdW": -3.77}, {"member": "R = octadecyl", "rev-vdW-DF2": -4.79, "r²SCAN+rVV10": -4.99, "optB88-vdW": -5.52, "BEEF-vdW": -4.15}], "agreement": {"margin": 0.1, "all methods": {"on_each_member's_sign": {"agree": 6, "disagree": 0}, "on_each_pair's_order": {"agree": 12, "disagree": 0, "too_close_to_tell": 3}}, "r²SCAN+rVV10 against rev-vdW-DF2": {"on_each_member's_sign": {"agree": 6, "disagree": 0}, "on_each_pair's_order": {"agree": 13, "disagree": 0, "too_close_to_tell": 2}, "mean_difference": -0.223, "mean_absolute_difference_as_percent_of_the_mean_size": 5.6, "mean_absolute_difference_in_changes_between_members_as_percent_of_their_mean_size": 13.2}, "optB88-vdW against rev-vdW-DF2": {"on_each_member's_sign": {"agree": 6, "disagree": 0}, "on_each_pair's_order": {"agree": 13, "disagree": 0, "too_close_to_tell": 2}, "mean_difference": -0.455, "mean_absolute_difference_as_percent_of_the_mean_size": 11.3, "mean_absolute_difference_in_changes_between_members_as_percent_of_their_mean_size": 47.8}, "BEEF-vdW against rev-vdW-DF2": {"on_each_member's_sign": {"agree": 6, "disagree": 0}, "on_each_pair's_order": {"agree": 12, "disagree": 0, "too_close_to_tell": 3}, "mean_difference": 0.415, "mean_absolute_difference_as_percent_of_the_mean_size": 10.3, "mean_absolute_difference_in_changes_between_members_as_percent_of_their_mean_size": 33.6}}}, {"quantity": "the change of work function, in eV", "methods_and_checks": ["Plane-wave PAW DFT in VASP 6.6.1, at 0 K with no vibrations. rev-vdW-DF2 relaxed the structures, and r²SCAN+rVV10, optB88-vdW and BEEF-vdW are single points on those. These calculations missed our marks against measured monolayers, as their changes of work function are off by 69 to 87%, mostly too negative, and their energies are unchecked. A second, harder search of 55 random layers found a packing over 0.1 eV lower for 3 of them, by up to 0.3 eV (16%). It moved their changes of work function, which depend strongly on the packing, by about 0.14 eV (12%) on average, and by up to 1.6 eV."], "members": [{"member": "R = butyl", "rev-vdW-DF2": -1.56, "r²SCAN+rVV10": -1.62, "optB88-vdW": -1.5, "BEEF-vdW": -1.43}, {"member": "R = phenyl", "rev-vdW-DF2": -1.83, "r²SCAN+rVV10": -1.91, "optB88-vdW": -1.77, "BEEF-vdW": -1.69}, {"member": "R = octyl", "rev-vdW-DF2": -1.63, "r²SCAN+rVV10": -1.69, "optB88-vdW": -1.56, "BEEF-vdW": -1.49}, {"member": "R = 1H,1H,2H,2H-perfluorodecyl", "rev-vdW-DF2": 0.26, "r²SCAN+rVV10": 0.21, "optB88-vdW": 0.34, "BEEF-vdW": 0.43}, {"member": "R = dodecyl", "rev-vdW-DF2": -1.64, "r²SCAN+rVV10": -1.7, "optB88-vdW": -1.57, "BEEF-vdW": -1.49}, {"member": "R = octadecyl", "rev-vdW-DF2": -1.61, "r²SCAN+rVV10": -1.67, "optB88-vdW": -1.54, "BEEF-vdW": -1.47}], "agreement": {"margin": 0.3, "all methods": {"on_each_member's_sign": {"agree": 5, "disagree": 0, "too_close_to_tell": 1}, "on_each_pair's_order": {"agree": 5, "disagree": 0, "too_close_to_tell": 10}}, "r²SCAN+rVV10 against rev-vdW-DF2": {"on_each_member's_sign": {"agree": 5, "disagree": 0, "too_close_to_tell": 1}, "on_each_pair's_order": {"agree": 5, "disagree": 0, "too_close_to_tell": 10}, "mean_difference": -0.0617, "mean_absolute_difference_as_percent_of_the_mean_size": 4.3, "mean_absolute_difference_in_changes_between_members_as_percent_of_their_mean_size": 1.4}, "optB88-vdW against rev-vdW-DF2": {"on_each_member's_sign": {"agree": 5, "disagree": 0, "too_close_to_tell": 1}, "on_each_pair's_order": {"agree": 5, "disagree": 0, "too_close_to_tell": 10}, "mean_difference": 0.0683, "mean_absolute_difference_as_percent_of_the_mean_size": 4.8, "mean_absolute_difference_in_changes_between_members_as_percent_of_their_mean_size": 1.2}, "BEEF-vdW against rev-vdW-DF2": {"on_each_member's_sign": {"agree": 5, "disagree": 0, "too_close_to_tell": 1}, "on_each_pair's_order": {"agree": 5, "disagree": 0, "too_close_to_tell": 10}, "mean_difference": 0.145, "mean_absolute_difference_as_percent_of_the_mean_size": 10.2, "mean_absolute_difference_in_changes_between_members_as_percent_of_their_mean_size": 2.1}}}]}